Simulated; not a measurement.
{"material": "I4/mcm TlInTe₂(110) on I4₁/amd LuVO₄(100)", "family": "junctions of semiconductors and insulators", "design": {"substrate": "LuVO4", "film": "TlInTe2", "fit": 1}, "method": "One abrupt interface between two stoichiometric slabs in vacuum, at 0 K, with the film strained to the substrate. Indices are on the axes of each space group's standard setting. Each crystal was relaxed beforehand in r²SCAN+rVV10 in VASP. The learned potential PET-MAD ranked its faces and endings, and with D3 chose the arrangement, and but for magnetic metals and some other magnets set the film's thinning and inner displacements and each slab's far face, which DFT holds as they are. r²SCAN+rVV10 in our DFT code (PAW, 480 eV, dipole correction) relaxed up to 6 Å on each side of the interface, and the same atoms of each slab alone, for up to three pairs of endings. The values are those of the pair with the highest work of separation less the cost of its two cuts, which is the potential's less what the bare slabs gain in DFT. Band edges are those of the unstrained bulk crystals in HSE06, plus any spin–orbit shift from r²SCAN in VASP, lined up by the atoms' potentials in each slab's middle, and followed to the interface along any field there.", "check_against_measurements": {"summary": "The valence offsets were compared with published measurements on 103 pairs, whatever face was measured, and the conduction offsets on 40, many of them derived from measured gaps. They were 0.91 and 0.93 eV off (root mean square). Half of the valence offsets were within 0.38 eV, but 19 missed by over 1 eV, and the worst by 3.9 eV. Sorted afterwards, those with a face that is said to be made neutral by a partly filled plane, or with a warning of a field, did no better than predicting no change, and those with a gap of over 6 eV were about 1.2 eV off. The work and the dipole are unchecked. About a fifth of the library was added after this comparison: most of its magnets, ordered alloys and semimetals, every crystal of over 24 atoms, and those with Pr, Nd or a noble gas.", "properties": {"valence offset": {"bar": "missed, with a mean error in a change of 0.92 eV, against a bar of 0.35 and 1.76 for predicting no change", "least_change_taken_as_resolved": "0.95 eV"}, "conduction offset": {"bar": "missed, with a mean error in a change of 0.70 eV, against a bar of 0.35 and 1.42 for predicting no change", "least_change_taken_as_resolved": "0.95 eV"}}}, "known_limit": "Where our DFT code holds a lanthanide's 4f shell in the core, it uses pslibrary's PAW files with an added f projector. That projector was set by agreement with VASP, so a repeat in VASP isn't wholly independent.", "warnings": ["Spin–orbit coupling may close or invert TlInTe₂'s gap, which these edges don't allow for, so they may be out by a few tenths of an eV.", "The 4f electrons of Lu are held in the core, as for a trivalent atom, by pslibrary's PAW files with an added f projector that was set by agreement with VASP.", "Nothing tests how far the two crystals would react in time, or whether this interface could be grown. Other faces, endings or oxygen contents can give very different values."], "caution": "Some of these results are doubtful; see the notes after them.", "substrate": {"formula": "LuVO4", "space_group": "I4_1/amd", "lattice_lengths_A": [6.945, 6.945, 6.195], "face": "(100)", "cells_in_the_ending": 1, "outer_planes_before_relaxing": "O₂, Lu₂V₂O₄ at 1.3 Å, O₂ at 2.6 Å", "on_the_relaxed_bare_face": "each element's outermost atom lies at a depth of 0.0 Å for O, 1.2 Å for V and 1.3 Å for Lu", "hse06_gap_eV": 4.42, "r2scan_rvv10_gap_without_spin_orbit_coupling_eV": 3.26, "spin_orbit_coupling_included": true, "bare_ionisation_energy_eV": 8.71, "bare_electron_affinity_eV": 4.29}, "film": {"formula": "TlInTe2", "space_group": "I4/mcm", "lattice_lengths_A": [8.534, 8.534, 7.23], "face": "(110)", "cells_in_the_ending": 1, "outer_planes_before_relaxing": "Tl, Te at 0.8 Å (the cut goes through a plane of Tl₂, and leaves it partly filled, with Tl)", "on_the_relaxed_bare_face": "each element's outermost atom lies at a depth of 0.0 Å for Tl, 0.4 Å for Te and 2.6 Å for In", "note": "The lattice lengths are the unstrained crystal's, and the bare levels the strained film's.", "hse06_gap_eV": 0.91, "r2scan_rvv10_gap_without_spin_orbit_coupling_eV": 0.71, "spin_orbit_coupling_included": true, "bare_ionisation_energy_eV": 4.46, "bare_electron_affinity_eV": 3.55}, "fit": "2 cells of TlInTe₂(110) on 2 of LuVO₄(100), with [1-1-1] along [010], in 86.0 Å² and 208 atoms; the film is strained by +1.0% and −2.4% in the plane and +0.8% along its normal", "values": {"valence_offset_eV": 3.93, "conduction_offset_eV": 0.42, "work_of_separation_J_per_m2": 0.34, "shortest_distance_across_A": 2.78, "interface_dipole_eV": -0.32, "alignment": "staggered (type II), with the lower conduction edge in LuVO₄ and the higher valence edge in TlInTe₂"}, "standard_errors": {"valence_offset_eV": 0.2, "conduction_offset_eV": 0.2, "interface_dipole_eV": 0.2}, "definitions": {"valence_offset_eV": "The film's valence edge less the substrate's.", "conduction_offset_eV": "The film's conduction edge less the substrate's.", "work_of_separation_J_per_m2": "The energy to part the interface into two relaxed slabs, with the film still strained.", "shortest_distance_across_A": "The shortest distance between an atom of the substrate and one of the film.", "interface_dipole_eV": "How far joining raises the film's levels against the substrate's, from where a common vacuum level puts them.", "standard_errors": "Rough allowances for tied endings, a field in a slab, charge in r²SCAN's bands or a semimetal's gap on the k-mesh. They aren't statistical, and leave out the method's own error."}, "search": ["the learned potential PET-MAD, with D3's dispersion, relaxed 32 placings, and has a work of separation of 0.37 J/m² for this one", "LuVO₄ ends, before relaxing and in one cell of its face, in O₂, Lu₂V₂O₄ at 1.3 Å, O₂ at 2.6 Å", "TlInTe₂ ends, before relaxing and in one cell of its face, in Tl, Te at 0.8 Å (the cut goes through a plane of Tl₂, and leaves it partly filled, with Tl)"], "other_endings": [], "bonding": "shortest distance across 2.78 Å (Tl–O, the film's atom first); contacts within 1.17 times their covalent radii and 0.7 Å of both atoms' shortest: Te–Lu 2.3 per nm² at 3.75 Å", "structure": {"cell_A": [[0.0, 6.945, 0.0], [-12.39, 0.0, 0.0], [0.0, 0.0, 60.48]], "symbols": "O O Lu Lu V V O O O O O O O O Lu Lu V V O O O O O O O O Lu Lu V V O O O O O O O O Lu Lu V V O O O O O O O O Lu Lu V V O O O O O O O O Lu Lu V V O O O O O O O O Lu Lu V V O O O O O O O O Lu Lu V V O O O O O O O O Lu Lu V V O O O O O O O O Lu Lu V V O O O O O O O O Lu Lu V V O O O O O O O O Lu Lu V V O O O O O O Tl Te In In Te Te Te Tl Tl Te In In Te Te Te Tl Tl Te In In Te Te Te Tl Tl Te In In Te Te Te Tl Tl Te In In Te Te Te Tl Tl Te In In Te Te Te Tl Tl Te In In Te Te Te Tl Tl Te In In Te Te Te Tl", "substrate_atoms": 144, "positions_from_the_learned_potential_A": [[-1.19, 3.47, 7.41], [-0.35, 0.0, 7.41], [-4.67, 6.94, 8.74], [-3.07, 3.47, 8.74], [-6.22, 3.47, 8.58], [-1.52, 6.94, 8.58], [-5.07, 2.18, 8.53], [-2.67, 1.29, 8.54], [-5.07, 4.76, 8.53], [-2.66, 5.65, 8.53], [-0.48, 6.94, 9.97], [-1.06, 3.47, 9.97], [-4.2, 6.94, 10.86], [-3.54, 3.47, 10.86], [-1.52, 3.47, 12.14], [-6.21, 0.0, 12.14], [-3.11, 6.94, 12.17], [-4.63, 3.47, 12.17], [-2.02, 5.64, 12.18], [-5.72, 4.78, 12.17], [-2.02, 1.3, 12.17], [-5.72, 2.17, 12.17], [-3.55, 3.47, 13.48], [-4.19, 0.0, 13.48], [-1.1, 3.47, 14.33], [-0.45, 6.95, 14.33], [-4.65, 0.0, 15.64], [-3.1, 3.47, 15.64], [-6.19, 3.47, 15.64], [-1.55, 0.0, 15.64], [-5.1, 2.16, 15.64], [-2.64, 1.31, 15.64], [-5.1, 4.78, 15.64], [-2.64, 5.64, 15.64], [-0.45, 0.0, 16.95], [-1.1, 3.47, 16.95], [-4.19, 0.0, 17.81], [-3.55, 3.47, 17.81], [-1.55, 3.47, 19.12], [-6.19, 0.0, 19.12], [-3.1, 0.0, 19.12], [-4.65, 3.47, 19.12], [-2.0, 5.64, 19.12], [-5.74, 4.78, 19.12], [-2.0, 1.31, 19.12], [-5.74, 2.16, 19.12], [-3.55, 3.47, 20.43], [-4.19, 0.0, 20.43], [-1.1, 3.47, 21.28], [-0.45, 6.95, 21.28], [-4.63, 0.0, 22.59], [-3.12, 3.48, 22.59], [-6.21, 3.48, 22.58], [-1.54, 0.0, 22.58], [-5.12, 2.17, 22.61], [-2.63, 1.3, 22.61], [-5.12, 4.78, 22.59], [-2.62, 5.64, 22.59], [-0.44, 6.93, 23.9], [-1.1, 3.47, 23.92], [-4.17, 6.89, 24.8], [-3.58, 3.53, 24.8], [-1.57, 3.49, 26.05], [-6.18, 6.94, 26.05], [-3.11, 0.02, 26.15], [-4.63, 3.46, 26.15], [-1.99, 5.67, 26.31], [-5.75, 4.77, 26.3], [-1.96, 1.31, 26.12], [-5.79, 2.18, 26.13], [-3.49, 3.4, 27.37], [-4.26, 0.09, 27.37], [-7.38, 3.47, 7.41], [-6.55, 0.0, 7.41], [-10.86, 6.94, 8.74], [-9.26, 3.47, 8.74], [-0.02, 3.47, 8.58], [-7.71, 6.94, 8.58], [-11.27, 2.18, 8.53], [-8.86, 1.29, 8.54], [-11.26, 4.76, 8.53], [-8.86, 5.65, 8.53], [-6.68, 6.94, 9.97], [-7.25, 3.47, 9.97], [-10.39, 6.94, 10.86], [-9.73, 3.47, 10.86], [-7.72, 3.47, 12.14], [-0.02, 0.0, 12.14], [-9.3, 6.94, 12.17], [-10.83, 3.47, 12.17], [-8.22, 5.64, 12.18], [-11.92, 4.78, 12.17], [-8.21, 1.3, 12.17], [-11.91, 2.17, 12.17], [-9.75, 3.47, 13.48], [-10.39, 0.0, 13.48], [-7.29, 3.47, 14.33], [-6.65, 6.95, 14.33], [-10.84, 0.0, 15.64], [-9.29, 3.47, 15.64], [0.0, 3.47, 15.64], [-7.74, 0.0, 15.64], [-11.29, 2.16, 15.64], [-8.84, 1.31, 15.64], [-11.29, 4.78, 15.64], [-8.84, 5.64, 15.64], [-6.65, 0.0, 16.95], [-7.29, 3.47, 16.95], [-10.39, 0.0, 17.81], [-9.75, 3.47, 17.81], [-7.74, 3.47, 19.12], [0.0, 0.0, 19.12], [-9.29, 0.0, 19.12], [-10.84, 3.47, 19.12], [-8.2, 5.64, 19.12], [-11.94, 4.78, 19.12], [-8.2, 1.31, 19.12], [-11.94, 2.16, 19.12], [-9.75, 3.47, 20.43], [-10.39, 0.0, 20.43], [-7.29, 3.47, 21.28], [-6.65, 6.95, 21.28], [-10.82, 0.0, 22.58], [-9.32, 3.48, 22.58], [-0.02, 3.47, 22.59], [-7.73, 0.01, 22.59], [-11.32, 2.17, 22.59], [-8.82, 1.31, 22.59], [-11.31, 4.78, 22.6], [-8.82, 5.65, 22.6], [-6.64, 0.01, 23.92], [-7.31, 3.49, 23.9], [-10.35, 0.05, 24.79], [-9.78, 3.43, 24.79], [-7.77, 3.47, 25.99], [-12.37, 0.02, 25.99], [-9.32, 6.93, 26.16], [-10.82, 3.5, 26.16], [-8.17, 5.65, 26.14], [-11.97, 4.78, 26.14], [-8.2, 1.3, 26.29], [-11.94, 2.19, 26.29], [-9.66, 3.55, 27.36], [-10.48, 6.88, 27.36], [-6.97, 3.47, 53.07], [-10.07, 5.22, 52.69], [-11.58, 4.35, 50.49], [-8.56, 6.1, 50.49], [-5.91, 5.07, 50.43], [-8.03, 1.9, 50.42], [-10.07, 5.23, 48.28], [-10.07, 1.76, 47.42], [-6.97, 3.5, 47.4], [-6.98, 0.02, 46.57], [-8.52, 6.12, 44.37], [-11.62, 4.35, 44.37], [-8.99, 3.34, 44.37], [-11.16, 0.17, 44.37], [-6.98, 0.02, 42.17], [-6.97, 3.5, 41.34], [-10.07, 1.77, 41.32], [-10.07, 5.23, 40.49], [-11.62, 4.38, 38.29], [-8.52, 6.08, 38.29], [-5.89, 5.08, 38.29], [-8.06, 1.91, 38.29], [-10.07, 5.23, 36.09], [-10.07, 1.76, 35.26], [-6.97, 3.5, 35.23], [-6.97, 0.02, 34.38], [-8.52, 6.1, 32.18], [-11.63, 4.35, 32.17], [-8.99, 3.35, 32.3], [-11.16, 0.15, 32.3], [-6.98, 0.01, 29.98], [-10.07, 1.75, 29.45], [-0.78, 6.94, 53.07], [-3.87, 1.75, 52.69], [-5.39, 0.88, 50.49], [-2.37, 2.62, 50.49], [-12.11, 1.6, 50.43], [-1.84, 5.38, 50.42], [-3.88, 1.75, 48.28], [-3.87, 5.24, 47.42], [-0.78, 0.03, 47.4], [-0.78, 3.49, 46.57], [-2.33, 2.64, 44.37], [-5.43, 0.88, 44.37], [-2.79, 6.81, 44.37], [-4.96, 3.65, 44.37], [-0.78, 3.5, 42.17], [-0.77, 0.03, 41.34], [-3.87, 5.24, 41.32], [-3.88, 1.76, 40.49], [-5.43, 0.91, 38.29], [-2.33, 2.61, 38.29], [-12.09, 1.6, 38.29], [-1.86, 5.38, 38.29], [-3.88, 1.76, 36.09], [-3.87, 5.24, 35.26], [-0.78, 0.03, 35.23], [-0.78, 3.49, 34.38], [-2.32, 2.63, 32.17], [-5.44, 0.87, 32.17], [-2.79, 6.82, 32.29], [-4.96, 3.62, 32.29], [-0.77, 3.48, 29.98], [-3.87, 5.22, 29.47]], "relaxed_positions_A": [[-1.19, 3.47, 7.41], [-0.35, 0.0, 7.41], [-4.67, 6.94, 8.74], [-3.07, 3.47, 8.74], [-6.22, 3.47, 8.58], [-1.52, 6.94, 8.58], [-5.07, 2.18, 8.53], [-2.67, 1.29, 8.54], [-5.07, 4.76, 8.53], [-2.66, 5.65, 8.53], [-0.48, 6.94, 9.97], [-1.06, 3.47, 9.97], [-4.2, 6.94, 10.86], [-3.54, 3.47, 10.86], [-1.52, 3.47, 12.14], [-6.21, 0.0, 12.14], [-3.11, 6.94, 12.17], [-4.63, 3.47, 12.17], [-2.02, 5.64, 12.18], [-5.72, 4.78, 12.17], [-2.02, 1.3, 12.17], [-5.72, 2.17, 12.17], [-3.55, 3.47, 13.48], [-4.19, 0.0, 13.48], [-1.1, 3.47, 14.33], [-0.45, 6.95, 14.33], [-4.65, 0.0, 15.64], [-3.1, 3.47, 15.64], [-6.19, 3.47, 15.64], [-1.55, 0.0, 15.64], [-5.1, 2.16, 15.64], [-2.64, 1.31, 15.64], [-5.1, 4.78, 15.64], [-2.64, 5.64, 15.64], [-0.45, 0.0, 16.95], [-1.1, 3.47, 16.95], [-4.19, 0.0, 17.81], [-3.55, 3.47, 17.81], [-1.55, 3.47, 19.12], [-6.19, 0.0, 19.12], [-3.1, 0.0, 19.12], [-4.65, 3.47, 19.12], [-2.0, 5.64, 19.12], [-5.74, 4.78, 19.12], [-2.0, 1.31, 19.12], [-5.74, 2.16, 19.12], [-3.55, 3.47, 20.43], [-4.19, 0.0, 20.43], [-1.1, 3.47, 21.28], [-0.45, 6.95, 21.28], [-4.64, 0.0, 22.6], [-3.11, 3.47, 22.6], [-6.2, 3.48, 22.58], [-1.55, -0.0, 22.58], [-5.1, 2.17, 22.59], [-2.64, 1.3, 22.58], [-5.11, 4.78, 22.58], [-2.64, 5.64, 22.58], [-0.44, 6.94, 23.88], [-1.1, 3.47, 23.9], [-4.18, 6.93, 24.76], [-3.57, 3.5, 24.76], [-1.56, 3.48, 26.05], [-6.19, 6.94, 26.05], [-3.11, 0.03, 26.11], [-4.63, 3.45, 26.11], [-1.99, 5.66, 26.22], [-5.76, 4.77, 26.22], [-1.94, 1.31, 26.11], [-5.8, 2.17, 26.11], [-3.49, 3.41, 27.31], [-4.26, 0.08, 27.31], [-7.38, 3.47, 7.41], [-6.55, 0.0, 7.41], [-10.86, 6.94, 8.74], [-9.26, 3.47, 8.74], [-0.02, 3.47, 8.58], [-7.71, 6.94, 8.58], [-11.27, 2.18, 8.53], [-8.86, 1.29, 8.54], [-11.26, 4.76, 8.53], [-8.86, 5.65, 8.53], [-6.68, 6.94, 9.97], [-7.25, 3.47, 9.97], [-10.39, 6.94, 10.86], [-9.73, 3.47, 10.86], [-7.72, 3.47, 12.14], [-0.02, 0.0, 12.14], [-9.3, 6.94, 12.17], [-10.83, 3.47, 12.17], [-8.22, 5.64, 12.18], [-11.92, 4.78, 12.17], [-8.21, 1.3, 12.17], [-11.91, 2.17, 12.17], [-9.75, 3.47, 13.48], [-10.39, 0.0, 13.48], [-7.29, 3.47, 14.33], [-6.65, 6.95, 14.33], [-10.84, 0.0, 15.64], [-9.29, 3.47, 15.64], [0.0, 3.47, 15.64], [-7.74, 0.0, 15.64], [-11.29, 2.16, 15.64], [-8.84, 1.31, 15.64], [-11.29, 4.78, 15.64], [-8.84, 5.64, 15.64], [-6.65, 0.0, 16.95], [-7.29, 3.47, 16.95], [-10.39, 0.0, 17.81], [-9.75, 3.47, 17.81], [-7.74, 3.47, 19.12], [0.0, 0.0, 19.12], [-9.29, 0.0, 19.12], [-10.84, 3.47, 19.12], [-8.2, 5.64, 19.12], [-11.94, 4.78, 19.12], [-8.2, 1.31, 19.12], [-11.94, 2.16, 19.12], [-9.75, 3.47, 20.43], [-10.39, 0.0, 20.43], [-7.29, 3.47, 21.28], [-6.65, 6.95, 21.28], [-10.83, -0.0, 22.6], [-9.31, 3.48, 22.6], [-0.01, 3.47, 22.59], [-7.74, 0.0, 22.59], [-11.3, 2.17, 22.58], [-8.83, 1.31, 22.58], [-11.3, 4.78, 22.59], [-8.83, 5.64, 22.59], [-6.64, 0.01, 23.9], [-7.3, 3.48, 23.88], [-10.38, 0.02, 24.75], [-9.76, 3.46, 24.75], [-7.77, 3.47, 25.98], [-12.37, 0.01, 25.98], [-9.32, 6.93, 26.11], [-10.82, 3.5, 26.11], [-8.16, 5.65, 26.11], [-11.98, 4.78, 26.11], [-8.21, 1.3, 26.2], [-11.93, 2.18, 26.2], [-9.64, 3.53, 27.3], [-10.49, 6.89, 27.3], [-6.98, 3.46, 52.88], [-10.07, 5.21, 52.49], [-11.58, 4.34, 50.29], [-8.56, 6.09, 50.29], [-5.91, 5.06, 50.23], [-8.03, 1.89, 50.23], [-10.07, 5.21, 48.08], [-10.07, 1.75, 47.22], [-6.97, 3.49, 47.2], [-6.98, 0.01, 46.37], [-8.52, 6.1, 44.17], [-11.62, 4.34, 44.17], [-8.99, 3.33, 44.17], [-11.16, 0.16, 44.17], [-6.98, 0.01, 41.97], [-6.97, 3.49, 41.14], [-10.07, 1.75, 41.12], [-10.07, 5.22, 40.29], [-11.62, 4.37, 38.09], [-8.53, 6.07, 38.09], [-5.89, 5.07, 38.09], [-8.06, 1.9, 38.09], [-10.07, 5.22, 35.89], [-10.07, 1.75, 35.06], [-6.97, 3.49, 35.04], [-6.97, 0.01, 34.15], [-8.53, 6.13, 31.95], [-11.61, 4.32, 31.95], [-8.95, 3.36, 32.05], [-11.19, 0.13, 32.05], [-6.98, 0.03, 29.72], [-10.07, 1.75, 29.39], [-0.78, 6.93, 52.88], [-3.87, 1.73, 52.49], [-5.39, 0.87, 50.29], [-2.37, 2.61, 50.29], [-12.11, 1.59, 50.23], [-1.84, 5.37, 50.23], [-3.88, 1.74, 48.08], [-3.87, 5.23, 47.22], [-0.78, 0.02, 47.2], [-0.78, 3.48, 46.37], [-2.33, 2.63, 44.17], [-5.43, 0.86, 44.17], [-2.79, 6.8, 44.17], [-4.96, 3.63, 44.17], [-0.78, 3.48, 41.97], [-0.77, 0.02, 41.14], [-3.87, 5.23, 41.12], [-3.88, 1.75, 40.29], [-5.43, 0.9, 38.09], [-2.33, 2.6, 38.09], [-12.09, 1.59, 38.09], [-1.86, 5.37, 38.09], [-3.88, 1.75, 35.89], [-3.87, 5.23, 35.06], [-0.78, 0.02, 35.04], [-0.78, 3.49, 34.15], [-2.34, 2.65, 31.95], [-5.42, 0.84, 31.95], [-2.76, 6.83, 32.05], [-5.0, 3.61, 32.05], [-0.78, 3.47, 29.72], [-3.88, 5.22, 29.4]], "largest_force_eV_per_A": 0.026}, "notes_on_the_results": {"warnings": ["TlInTe₂'s bare levels, and so the dipole, are those of its partly filled plane, and may be far from a real surface's. So may the line-up, where the crystals hardly bond.", "In r²SCAN's narrower gaps the two crystals' bands overlap, so charge that passes between them may make the offsets too small."]}, "run_times": ["structure search with the learned potential PET-MAD and D3 (208 atoms): 420 s on 16 vCPUs (AMD EPYC).", "r²SCAN+rVV10 potentials and edges of a bulk crystal in our DFT code (12 atoms): 6 s on 16 vCPUs (AMD EPYC).", "HSE06 band edges of a bulk crystal in our DFT code (12 atoms): 53 s on 16 vCPUs (AMD EPYC).", "r²SCAN+rVV10 potentials and edges of a bulk crystal in our DFT code (8 atoms): 8 s on 16 vCPUs (Intel Xeon).", "HSE06 band edges of a bulk crystal in our DFT code (8 atoms): 12 s on 16 vCPUs (AMD EPYC).", "r²SCAN+rVV10 relaxation of a slab in our DFT code, 2 runs (144 to 208 atoms): 977 to 6,204 s each on 16 vCPUs (Intel Xeon).", "r²SCAN+rVV10 single point of a slab in our DFT code (208 atoms): 889 s on 60 vCPUs (Intel Xeon).", "r²SCAN+rVV10 single point of a slab in our DFT code (144 atoms): 609 s on 16 vCPUs (Intel Xeon).", "r²SCAN+rVV10 relaxation of a slab in our DFT code (64 atoms): 98 s on 16 vCPUs (Intel Xeon).", "r²SCAN+rVV10 single point of a slab in our DFT code (64 atoms): 76 s on 16 vCPUs (Intel Xeon)."]}